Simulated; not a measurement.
{"series": "Wet etching by H₃O⁺ (hydrolysis), with 3 further water molecules: Si(OH)₃ bound to a metal through O", "what_changes": "the group that leaves", "about": "These values are gathered from the members' own records, and the series may have further members that aren't given here. A pair of members is compared in the methods that have both. The methods disagree on it if two put it in opposite orders, each by more than any stated margin, and it's otherwise too close to tell if one is within that margin. Signs are counted likewise. A percentage is null where the mean size is within the margin. Agreement between methods doesn't show that they're right.", "quantities": [{"quantity": "the free-energy barrier at 25 °C, in kJ/mol, as the largest rise from the separate reactants, their complex or an intermediate", "methods_and_checks": ["Each cluster is a free molecule, whose name gives the bond that breaks after a dash, or as atoms 1 and 2 of its SMILES, and one step's rate isn't a film's etch rate. The functionals' values are def2-TZVPD single points by PySCF 2.15.1, in SMD water unless another continuum is named, on B3LYP-D4's structures, which a learned potential proposed, and with B3LYP-D4's vibrations. Any CCSD(T) is Psi4 1.11's DLPNO, with MP2's correction to the basis limit and ωB97M-V's solvation. The separate reactants are the cluster alone, and the etchant with its waters, each at 1 mol/L but for water, which is pure. Every method's barrier is along the path whose top is the lowest found by ωB97M-V, though it may start from a minimum beside that path, and every method's highest free energy is on that same path, which needn't be the lowest by the other methods. These calculations missed their check against measurements. ωB97M-V's barriers are 13 kJ/mol (17%) off on average for molecules in water, and order 49 of 53 clearly different pairs rightly, but its differences are about as far off as the measured ones are large. Against films' etch rates it's 27 kJ/mol (30%) off for Si, Ge and their compounds, and 44 (54%) too low for metals' oxides. It orders only 24 of 35 clear pairs of films rightly, and wrongly makes nitride faster than silica in dilute HF, and Ge slower than Si in H₂O₂.", "A metal starts with at most four neighbours here, fewer than it has in many solids, and so may react far more easily than its film. Its levels include its uptake of water, which is taken to be fast, so they aren't like for like with a nonmetal's. It can take up only the case's own few waters, which it shares with any second metal, so it may still have too few.", "Water's own path also runs in such a bath, so a barrier above water's doesn't mean that this etchant slows the step."], "members": [{"member": "Si(OH)₃–OAl(OH)₂(H₂O)", "note": "Associative.", "ωB97M-V": 72.8, "PBE0-D3(BJ)": 70.6, "r²SCAN-D4": 65.2, "LC-ωPBE-D3(BJ)": 68.5, "ωB97M-V in C-PCM": 81.3}, {"member": "Si(OH)₃–OGa(OH)₂(H₂O)", "note": "Associative. Its record lists a doubt.", "ωB97M-V": 62.0, "PBE0-D3(BJ)": 62.7, "r²SCAN-D4": 64.2, "LC-ωPBE-D3(BJ)": 58.7}, {"member": "Si(OH)₃–OTi(OH)₃", "note": "Associative.", "ωB97M-V": 53.6, "PBE0-D3(BJ)": 59.7, "r²SCAN-D4": 47.5, "LC-ωPBE-D3(BJ)": 51.3, "ωB97M-V in C-PCM": 52.5}, {"member": "Si(OH)₃–OZr(OH)₃", "note": "Associative.", "ωB97M-V": 75.4, "PBE0-D3(BJ)": 77.6, "r²SCAN-D4": 73.5, "LC-ωPBE-D3(BJ)": 74.8, "ωB97M-V in C-PCM": 77.7}, {"member": "Si(OH)₃–OHf(OH)₃", "note": "Associative.", "ωB97M-V": 75.0, "PBE0-D3(BJ)": 76.1, "r²SCAN-D4": 72.5, "LC-ωPBE-D3(BJ)": 72.8, "ωB97M-V in C-PCM": 75.4}, {"member": "Si(OH)₃–OSn(OH)₃", "note": "Associative.", "ωB97M-V": 63.8, "PBE0-D3(BJ)": 64.0, "r²SCAN-D4": 59.7, "LC-ωPBE-D3(BJ)": 60.4, "ωB97M-V in C-PCM": 71.0}]}, {"quantity": "the path's highest free energy above the separate reactants at 25 °C, in kJ/mol", "methods_and_checks": ["Each cluster is a free molecule, whose name gives the bond that breaks after a dash, or as atoms 1 and 2 of its SMILES, and one step's rate isn't a film's etch rate. The functionals' values are def2-TZVPD single points by PySCF 2.15.1, in SMD water unless another continuum is named, on B3LYP-D4's structures, which a learned potential proposed, and with B3LYP-D4's vibrations. Any CCSD(T) is Psi4 1.11's DLPNO, with MP2's correction to the basis limit and ωB97M-V's solvation. The separate reactants are the cluster alone, and the etchant with its waters, each at 1 mol/L but for water, which is pure. Every method's barrier is along the path whose top is the lowest found by ωB97M-V, though it may start from a minimum beside that path, and every method's highest free energy is on that same path, which needn't be the lowest by the other methods. These calculations missed their check against measurements. ωB97M-V's barriers are 13 kJ/mol (17%) off on average for molecules in water, and order 49 of 53 clearly different pairs rightly, but its differences are about as far off as the measured ones are large. Against films' etch rates it's 27 kJ/mol (30%) off for Si, Ge and their compounds, and 44 (54%) too low for metals' oxides. It orders only 24 of 35 clear pairs of films rightly, and wrongly makes nitride faster than silica in dilute HF, and Ge slower than Si in H₂O₂.", "A metal starts with at most four neighbours here, fewer than it has in many solids, and so may react far more easily than its film. Its levels include its uptake of water, which is taken to be fast, so they aren't like for like with a nonmetal's. It can take up only the case's own few waters, which it shares with any second metal, so it may still have too few.", "Water's own path also runs in such a bath, so a barrier above water's doesn't mean that this etchant slows the step."], "members": [{"member": "Si(OH)₃–OAl(OH)₂(H₂O)", "ωB97M-V": 44.8, "PBE0-D3(BJ)": 52.3, "r²SCAN-D4": 37.4, "LC-ωPBE-D3(BJ)": 46.9, "ωB97M-V in C-PCM": 39.3}, {"member": "Si(OH)₃–OGa(OH)₂(H₂O)", "ωB97M-V": 48.6, "PBE0-D3(BJ)": 52.1, "r²SCAN-D4": 46.4, "LC-ωPBE-D3(BJ)": 53.7, "ωB97M-V in C-PCM": 48.5}, {"member": "Si(OH)₃–OTi(OH)₃", "ωB97M-V": 44.8, "PBE0-D3(BJ)": 59.7, "r²SCAN-D4": 47.5, "LC-ωPBE-D3(BJ)": 48.0, "ωB97M-V in C-PCM": 37.8}, {"member": "Si(OH)₃–OZr(OH)₃", "ωB97M-V": 18.1, "PBE0-D3(BJ)": 35.5, "r²SCAN-D4": 21.0, "LC-ωPBE-D3(BJ)": 27.0, "ωB97M-V in C-PCM": 1.0}, {"member": "Si(OH)₃–OHf(OH)₃", "ωB97M-V": 12.8, "PBE0-D3(BJ)": 30.1, "r²SCAN-D4": 16.2, "LC-ωPBE-D3(BJ)": 20.1, "ωB97M-V in C-PCM": -6.7}, {"member": "Si(OH)₃–OSn(OH)₃", "ωB97M-V": 20.4, "PBE0-D3(BJ)": 29.8, "r²SCAN-D4": 11.4, "LC-ωPBE-D3(BJ)": 22.2, "ωB97M-V in C-PCM": 15.8}], "agreement": {"margin": 4.0, "all methods": {"on_each_member's_sign": {"agree": 4, "disagree": 1, "too_close_to_tell": 1}, "on_each_pair's_order": {"agree": 10, "disagree": 3, "too_close_to_tell": 2}}, "PBE0-D3(BJ) against ωB97M-V": {"on_each_member's_sign": {"agree": 6, "disagree": 0}, "on_each_pair's_order": {"agree": 10, "disagree": 0, "too_close_to_tell": 5}, "mean_difference": 11.7, "mean_absolute_difference_as_percent_of_the_mean_size": 36.9, "mean_absolute_difference_in_changes_between_members_as_percent_of_their_mean_size": 36.8}, "r²SCAN-D4 against ωB97M-V": {"on_each_member's_sign": {"agree": 6, "disagree": 0}, "on_each_pair's_order": {"agree": 10, "disagree": 1, "too_close_to_tell": 4}, "mean_difference": -1.6, "mean_absolute_difference_as_percent_of_the_mean_size": 14.6, "mean_absolute_difference_in_changes_between_members_as_percent_of_their_mean_size": 34.5}, "LC-ωPBE-D3(BJ) against ωB97M-V": {"on_each_member's_sign": {"agree": 6, "disagree": 0}, "on_each_pair's_order": {"agree": 10, "disagree": 0, "too_close_to_tell": 5}, "mean_difference": 4.73, "mean_absolute_difference_as_percent_of_the_mean_size": 15.0, "mean_absolute_difference_in_changes_between_members_as_percent_of_their_mean_size": 18.7}, "ωB97M-V in C-PCM against ωB97M-V": {"on_each_member's_sign": {"agree": 4, "disagree": 1, "too_close_to_tell": 1}, "on_each_pair's_order": {"agree": 11, "disagree": 0, "too_close_to_tell": 4}, "mean_difference": -8.97, "mean_absolute_difference_as_percent_of_the_mean_size": 28.4, "mean_absolute_difference_in_changes_between_members_as_percent_of_their_mean_size": 48.0}}}]}